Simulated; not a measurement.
{"series": "Reactions of IrF6 in the gas: exchange at Ir–F", "what_changes": "the other molecule", "about": "These values are gathered from the members' own records, and the series may have further members that aren't given here. A pair of members is compared in the methods that have both. The methods disagree on it if two put it in opposite orders, each by more than any stated margin, and it's otherwise too close to tell if one is within that margin. Signs are counted likewise. A percentage is null where the mean size is within the margin. Agreement between methods doesn't show that they're right.", "quantities": [{"quantity": "the reaction's enthalpy at 298 K, in kJ/mol", "methods_and_checks": ["Single points in def2-TZVPD in PySCF, on ωB97X-D3(BJ) structures (or in a few cases ωB97X-V's) that the learned potential OrbMol-v2 proposed, with harmonic thermal terms. Each is one reaction of free molecules in the gas, which was listed by rule, and the pair may react faster in another way. Against measurements on small molecules, ωB97M-V missed three of our five marks. Its reaction enthalpies are off by 7 kJ/mol on average (8%) in 27 cases with no transition metal, which passed, and by 20 (24%) in 14 with one, which missed. Its 16 rates of abstraction are off threefold on average, which passed. Its 12 other rates are off twentyfold, and their changes between like cases by 106%, which missed. The worst are its only two of transition metals: Ti(NMe2)4 with NH3 is ten million times too slow, for no known reason, and Fe(CO)4 with H2, which changes spin, 20,000 times too fast. Its 20 activation energies are off by 7 kJ/mol (42%), which missed. In that order CCSD(T), which lacks that Ti case, is off by 6%, 16%, elevenfold, eightfold and 21%. Four more cases have no calculated rate. Nearly all the rates are of silanes and germanes, and none is of Mo, W, Ru, Rh or Ir, nor of an exchange between centres, a silylation, an addition to an oxo or a transfer of O."], "members": [{"member": "IrF6 + (CH3)2NNH2 → Ir(CH3N(CH3)NH)F5 + HF (IrF6 as a quartet)", "note": "Its own record has doubts.", "ωB97M-V": -259.7, "PW6B95-D3(BJ)": -262.2, "PBE0-D3(BJ)": -246.5, "r²SCAN-D4": -207.6}, {"member": "IrF6 + (CH3)3CNH2 → Ir((CH3)3CNH)F5 + HF (IrF6 as a quartet)", "note": "Its own record has doubts.", "ωB97M-V": -139.6, "PW6B95-D3(BJ)": -133.8, "PBE0-D3(BJ)": -123.7, "r²SCAN-D4": -88.3}, {"member": "IrF6 + Al(C2H5)3 → Ir(C2H5)F5 + Al(C2H5)2F (IrF6 as a quartet) (Ir(C2H5)F5 as a quartet)", "note": "Its own record has doubts.", "ωB97M-V": -234.6, "PW6B95-D3(BJ)": -232.4, "PBE0-D3(BJ)": -222.0, "r²SCAN-D4": -214.9}, {"member": "IrF6 + Al(CH3)2Cl → IrClF5 + Al(CH3)2F (IrF6 as a quartet) (IrClF5 as a quartet)", "note": "Its own record has doubts.", "ωB97M-V": -52.7, "PW6B95-D3(BJ)": -63.5, "PBE0-D3(BJ)": -57.4, "r²SCAN-D4": -56.1}, {"member": "IrF6 + Al(CH3)3 → Ir(CH3)F5 + Al(CH3)2F (IrF6 as a quartet) (Ir(CH3)F5 as a quartet)", "note": "Its own record has doubts.", "ωB97M-V": -205.9, "PW6B95-D3(BJ)": -201.9, "PBE0-D3(BJ)": -194.4, "r²SCAN-D4": -185.7}, {"member": "IrF6 + Al(N(CH3)2)3 → Ir(N(CH3)2)F5 + Al(N(CH3)2)2F (IrF6 as a quartet)", "note": "Its own record has doubts.", "ωB97M-V": -294.5, "PW6B95-D3(BJ)": -289.1, "PBE0-D3(BJ)": -275.0, "r²SCAN-D4": -251.7}, {"member": "IrF6 + AlCl3 → IrClF5 + AlCl2F (IrF6 as a quartet) (IrClF5 as a quartet)", "note": "Its own record has doubts.", "ωB97M-V": -53.5, "PW6B95-D3(BJ)": -63.6, "PBE0-D3(BJ)": -58.1, "r²SCAN-D4": -57.5}, {"member": "IrF6 + AlH(CH3)2 → IrHF5 + Al(CH3)2F (IrF6 as a quartet) (IrHF5 as a quartet)", "note": "Its own record has doubts.", "ωB97M-V": -212.1, "PW6B95-D3(BJ)": -207.5, "PBE0-D3(BJ)": -202.9, "r²SCAN-D4": -192.0}, {"member": "IrF6 + AlH3 → IrHF5 + AlH2F (IrF6 as a quartet) (IrHF5 as a quartet)", "note": "Its own record has doubts.", "ωB97M-V": -203.9, "PW6B95-D3(BJ)": -199.2, "PBE0-D3(BJ)": -194.5, "r²SCAN-D4": -183.5}, {"member": "IrF6 + AlI3 → IrF5I + AlFI2 (IrF6 as a quartet) (IrF5I as a quartet)", "note": "Its own record has doubts.", "ωB97M-V": -108.9, "PW6B95-D3(BJ)": -111.4, "PBE0-D3(BJ)": -97.9, "r²SCAN-D4": -102.1}, {"member": "IrF6 + BCl3 → IrClF5 + BCl2F (IrF6 as a quartet) (IrClF5 as a quartet)", "note": "Its own record has doubts.", "ωB97M-V": -91.1, "PW6B95-D3(BJ)": -101.2, "PBE0-D3(BJ)": -95.2, "r²SCAN-D4": -94.1}, {"member": "IrF6 + BH3 → IrHF5 + BH2F (IrF6 as a quartet) (IrHF5 as a quartet)", "note": "Its own record has doubts.", "ωB97M-V": -165.7, "PW6B95-D3(BJ)": -164.6, "PBE0-D3(BJ)": -160.8, "r²SCAN-D4": -144.6}, {"member": "IrF6 + CH3C(O)OH → Ir(CH3C(O)O)F5 + HF (IrF6 as a quartet) (Ir(CH3C(O)O)F5 as a quartet)", "note": "Its own record has doubts.", "ωB97M-V": 13.0, "PW6B95-D3(BJ)": 15.0, "PBE0-D3(BJ)": 23.3, "r²SCAN-D4": 30.0}, {"member": "IrF6 + CH3CH(CH3)OH → Ir(CH3CH(CH3)O)F5 + HF (IrF6 as a quartet) (Ir(CH3CH(CH3)O)F5 as a quartet)", "note": "Its own record has doubts.", "ωB97M-V": -66.9, "PW6B95-D3(BJ)": -74.7, "PBE0-D3(BJ)": -69.4, "r²SCAN-D4": -62.8}, {"member": "IrF6 + CH3CH2OH → Ir(CH3CH2O)F5 + HF (IrF6 as a quartet) (Ir(CH3CH2O)F5 as a quartet)", "note": "Its own record has doubts.", "ωB97M-V": -67.5, "PW6B95-D3(BJ)": -74.3, "PBE0-D3(BJ)": -70.3, "r²SCAN-D4": -64.3}, {"member": "IrF6 + CH3OH → Ir(CH3O)F5 + HF (IrF6 as a quartet) (Ir(CH3O)F5 as a quartet)", "note": "Its own record has doubts.", "ωB97M-V": -63.2, "PW6B95-D3(BJ)": -69.4, "PBE0-D3(BJ)": -65.5, "r²SCAN-D4": -60.3}, {"member": "IrF6 + CH3SH → Ir(CH3S)F5 + HF (IrF6 as a quartet)", "note": "Its own record has doubts.", "ωB97M-V": -126.5, "PW6B95-D3(BJ)": -121.2, "PBE0-D3(BJ)": -114.0, "r²SCAN-D4": -80.1}, {"member": "IrF6 + Ga(CH3)3 → Ir(CH3)F5 + Ga(CH3)2F (IrF6 as a quartet) (Ir(CH3)F5 as a quartet)", "note": "Its own record has doubts.", "ωB97M-V": -135.4, "PW6B95-D3(BJ)": -133.2, "PBE0-D3(BJ)": -126.1, "r²SCAN-D4": -117.4}, {"member": "IrF6 + GeH4 → IrHF5 + GeH3F (IrF6 as a quartet) (IrHF5 as a quartet)", "note": "Its own record has doubts.", "ωB97M-V": -70.2, "PW6B95-D3(BJ)": -66.0, "PBE0-D3(BJ)": -61.4, "r²SCAN-D4": -46.7}, {"member": "IrF6 + H2O2 → Ir(OOH)F5 + HF (IrF6 as a quartet)", "note": "Its own record has doubts.", "ωB97M-V": -99.8, "PW6B95-D3(BJ)": -88.7, "PBE0-D3(BJ)": -83.5, "r²SCAN-D4": -49.6}, {"member": "IrF6 + HBr → IrBrF5 + HF (IrF6 as a quartet) (IrBrF5 as a quartet)", "note": "Its own record has doubts.", "ωB97M-V": -42.9, "PW6B95-D3(BJ)": -59.8, "PBE0-D3(BJ)": -57.4, "r²SCAN-D4": -47.4}, {"member": "IrF6 + HCOOH → Ir(HCOO)F5 + HF (IrF6 as a quartet) (Ir(HCOO)F5 as a quartet)", "note": "Its own record has doubts.", "ωB97M-V": 30.7, "PW6B95-D3(BJ)": 32.4, "PBE0-D3(BJ)": 40.1, "r²SCAN-D4": 44.8}, {"member": "IrF6 + HCl → IrClF5 + HF (IrF6 as a quartet) (IrClF5 as a quartet)", "note": "Its own record has doubts.", "ωB97M-V": -28.1, "PW6B95-D3(BJ)": -39.6, "PBE0-D3(BJ)": -39.0, "r²SCAN-D4": -30.8}, {"member": "IrF6 + HI → IrF5I + HF (IrF6 as a quartet) (IrF5I as a quartet)", "note": "Its own record has doubts.", "ωB97M-V": -72.1, "PW6B95-D3(BJ)": -81.0, "PBE0-D3(BJ)": -74.8, "r²SCAN-D4": -64.0}, {"member": "IrF6 + HN(CH3)2 → Ir(N(CH3)2)F5 + HF (IrF6 as a quartet)", "note": "Its own record has doubts.", "ωB97M-V": -191.8, "PW6B95-D3(BJ)": -185.8, "PBE0-D3(BJ)": -175.1, "r²SCAN-D4": -145.6}, {"member": "IrF6 + In(CH3)3 → Ir(CH3)F5 + In(CH3)2F (IrF6 as a quartet) (Ir(CH3)F5 as a quartet)", "note": "Its own record has doubts.", "ωB97M-V": -123.8, "PW6B95-D3(BJ)": -122.3, "PBE0-D3(BJ)": -115.8, "r²SCAN-D4": -109.6}, {"member": "IrF6 + N2H4 → Ir(NH2NH)F5 + HF (IrF6 as a quartet)", "note": "Its own record has doubts.", "ωB97M-V": -240.8, "PW6B95-D3(BJ)": -235.8, "PBE0-D3(BJ)": -225.5, "r²SCAN-D4": -186.8}, {"member": "IrF6 + PH3 → Ir(PH2)F5 + HF (IrF6 as a quartet)", "note": "Its own record has doubts.", "ωB97M-V": -90.3, "PW6B95-D3(BJ)": -82.9, "PBE0-D3(BJ)": -80.3, "r²SCAN-D4": -37.2}, {"member": "IrF6 + Si2H6 → IrHF5 + SiH3SiH2F (IrF6 as a quartet) (IrHF5 as a quartet)", "note": "Its own record has doubts.", "ωB97M-V": -133.3, "PW6B95-D3(BJ)": -127.5, "PBE0-D3(BJ)": -122.2, "r²SCAN-D4": -109.6}, {"member": "IrF6 + SiCl4 → IrClF5 + SiCl3F (IrF6 as a quartet) (IrClF5 as a quartet)", "note": "Its own record has doubts.", "ωB97M-V": -81.5, "PW6B95-D3(BJ)": -90.9, "PBE0-D3(BJ)": -84.2, "r²SCAN-D4": -86.9}, {"member": "IrF6 + SiH(CH3)3 → IrHF5 + SiF(CH3)3 (IrF6 as a quartet) (IrHF5 as a quartet)", "note": "Its own record has doubts.", "ωB97M-V": -172.0, "PW6B95-D3(BJ)": -165.0, "PBE0-D3(BJ)": -160.4, "r²SCAN-D4": -149.8}, {"member": "IrF6 + SiH2Cl2 → IrClF5 + SiH2ClF (IrF6 as a quartet) (IrClF5 as a quartet)", "note": "Its own record has doubts.", "ωB97M-V": -74.1, "PW6B95-D3(BJ)": -84.0, "PBE0-D3(BJ)": -77.1, "r²SCAN-D4": -78.0}, {"member": "IrF6 + SiH2Cl2 → IrHF5 + SiHCl2F (IrF6 as a quartet) (IrHF5 as a quartet)", "note": "Its own record has doubts.", "ωB97M-V": -161.2, "PW6B95-D3(BJ)": -154.2, "PBE0-D3(BJ)": -149.7, "r²SCAN-D4": -140.2}, {"member": "IrF6 + SiH2I2 → IrF5I + SiH2FI (IrF6 as a quartet) (IrF5I as a quartet)", "note": "Its own record has doubts.", "ωB97M-V": -130.0, "PW6B95-D3(BJ)": -133.2, "PBE0-D3(BJ)": -118.0, "r²SCAN-D4": -121.8}, {"member": "IrF6 + SiH3N(CH3)2 → Ir(N(CH3)2)F5 + SiH3F (IrF6 as a quartet)", "note": "Its own record has doubts.", "ωB97M-V": -269.6, "PW6B95-D3(BJ)": -264.8, "PBE0-D3(BJ)": -247.7, "r²SCAN-D4": -226.7}, {"member": "IrF6 + TiCl4 → IrClF5 + TiCl3F (IrF6 as a quartet) (IrClF5 as a quartet)", "note": "Its own record has doubts.", "ωB97M-V": -57.1, "PW6B95-D3(BJ)": -61.1, "PBE0-D3(BJ)": -59.5, "r²SCAN-D4": -58.6}, {"member": "IrF6 + Zn(C2H5)2 → Ir(C2H5)F5 + Zn(C2H5)F (IrF6 as a quartet) (Ir(C2H5)F5 as a quartet)", "note": "Its own record has doubts.", "ωB97M-V": -148.5, "PW6B95-D3(BJ)": -146.4, "PBE0-D3(BJ)": -138.1, "r²SCAN-D4": -128.9}], "agreement": {"margin": 4.0, "all methods": {"on_each_member's_sign": {"agree": 37, "disagree": 0}, "on_each_pair's_order": {"agree": 588, "disagree": 40, "too_close_to_tell": 38}}, "PW6B95-D3(BJ) against ωB97M-V": {"on_each_member's_sign": {"agree": 37, "disagree": 0}, "on_each_pair's_order": {"agree": 633, "disagree": 2, "too_close_to_tell": 31}, "mean_difference": -0.532, "mean_absolute_difference_as_percent_of_the_mean_size": 4.7, "mean_absolute_difference_in_changes_between_members_as_percent_of_their_mean_size": 8.8}, "PBE0-D3(BJ) against ωB97M-V": {"on_each_member's_sign": {"agree": 37, "disagree": 0}, "on_each_pair's_order": {"agree": 630, "disagree": 2, "too_close_to_tell": 34}, "mean_difference": 6.62, "mean_absolute_difference_as_percent_of_the_mean_size": 7.6, "mean_absolute_difference_in_changes_between_members_as_percent_of_their_mean_size": 10.9}, "r²SCAN-D4 against ωB97M-V": {"on_each_member's_sign": {"agree": 37, "disagree": 0}, "on_each_pair's_order": {"agree": 596, "disagree": 39, "too_close_to_tell": 31}, "mean_difference": 19.4, "mean_absolute_difference_as_percent_of_the_mean_size": 16.5, "mean_absolute_difference_in_changes_between_members_as_percent_of_their_mean_size": 24.3}}}, {"quantity": "the enthalpy of the fastest path's highest saddle over the free reactants at 298 K, in kJ/mol", "methods_and_checks": ["Single points in def2-TZVPD in PySCF, on ωB97X-D3(BJ) structures (or in a few cases ωB97X-V's) that the learned potential OrbMol-v2 proposed, with harmonic thermal terms. Each is one reaction of free molecules in the gas, which was listed by rule, and the pair may react faster in another way. Against measurements on small molecules, ωB97M-V missed three of our five marks. Its reaction enthalpies are off by 7 kJ/mol on average (8%) in 27 cases with no transition metal, which passed, and by 20 (24%) in 14 with one, which missed. Its 16 rates of abstraction are off threefold on average, which passed. Its 12 other rates are off twentyfold, and their changes between like cases by 106%, which missed. The worst are its only two of transition metals: Ti(NMe2)4 with NH3 is ten million times too slow, for no known reason, and Fe(CO)4 with H2, which changes spin, 20,000 times too fast. Its 20 activation energies are off by 7 kJ/mol (42%), which missed. In that order CCSD(T), which lacks that Ti case, is off by 6%, 16%, elevenfold, eightfold and 21%. Four more cases have no calculated rate. Nearly all the rates are of silanes and germanes, and none is of Mo, W, Ru, Rh or Ir, nor of an exchange between centres, a silylation, an addition to an oxo or a transfer of O."], "members": [{"member": "IrF6 + (CH3)2NNH2 → Ir(CH3N(CH3)NH)F5 + HF (IrF6 as a quartet)", "note": "Its own record has doubts.", "ωB97M-V": -91.5, "PW6B95-D3(BJ)": -85.0, "PBE0-D3(BJ)": -71.5, "r²SCAN-D4": -45.2}, {"member": "IrF6 + (CH3)3CNH2 → Ir((CH3)3CNH)F5 + HF (IrF6 as a quartet)", "note": "Its own record has doubts.", "ωB97M-V": 30.2, "PW6B95-D3(BJ)": 42.5, "PBE0-D3(BJ)": 54.9, "r²SCAN-D4": 81.8}, {"member": "IrF6 + Al(C2H5)3 → Ir(C2H5)F5 + Al(C2H5)2F (IrF6 as a quartet) (Ir(C2H5)F5 as a quartet)", "note": "Its own record has doubts.", "ωB97M-V": -245.4, "PW6B95-D3(BJ)": -240.5, "PBE0-D3(BJ)": -210.8, "r²SCAN-D4": -203.6}, {"member": "IrF6 + Al(CH3)2Cl → IrClF5 + Al(CH3)2F (IrF6 as a quartet) (IrClF5 as a quartet)", "note": "Its own record has doubts.", "ωB97M-V": -93.1, "PW6B95-D3(BJ)": -85.8, "PBE0-D3(BJ)": -62.3, "r²SCAN-D4": -40.0}, {"member": "IrF6 + Al(CH3)3 → Ir(CH3)F5 + Al(CH3)2F (IrF6 as a quartet) (Ir(CH3)F5 as a quartet)", "note": "Its own record has doubts.", "ωB97M-V": -201.5, "PW6B95-D3(BJ)": -191.0, "PBE0-D3(BJ)": -164.4, "r²SCAN-D4": -152.8}, {"member": "IrF6 + AlCl3 → IrClF5 + AlCl2F (IrF6 as a quartet) (IrClF5 as a quartet)", "note": "Its own record has doubts.", "ωB97M-V": 16.5, "PW6B95-D3(BJ)": 14.4, "PBE0-D3(BJ)": 43.5, "r²SCAN-D4": 70.8}, {"member": "IrF6 + BCl3 → IrClF5 + BCl2F (IrF6 as a quartet) (IrClF5 as a quartet)", "note": "Its own record has doubts.", "ωB97M-V": 47.8, "PW6B95-D3(BJ)": 55.7, "PBE0-D3(BJ)": 83.4, "r²SCAN-D4": 106.7}, {"member": "IrF6 + CH3C(O)OH → Ir(CH3C(O)O)F5 + HF (IrF6 as a quartet) (Ir(CH3C(O)O)F5 as a quartet)", "note": "Its own record has doubts.", "ωB97M-V": 102.8, "PW6B95-D3(BJ)": 117.1, "PBE0-D3(BJ)": 132.5, "r²SCAN-D4": 155.0}, {"member": "IrF6 + CH3CH(CH3)OH → Ir(CH3CH(CH3)O)F5 + HF (IrF6 as a quartet) (Ir(CH3CH(CH3)O)F5 as a quartet)", "note": "Its own record has doubts.", "ωB97M-V": 70.6, "PW6B95-D3(BJ)": 81.0, "PBE0-D3(BJ)": 100.6, "r²SCAN-D4": 125.6}, {"member": "IrF6 + CH3CH2OH → Ir(CH3CH2O)F5 + HF (IrF6 as a quartet) (Ir(CH3CH2O)F5 as a quartet)", "note": "Its own record has doubts.", "ωB97M-V": 66.2, "PW6B95-D3(BJ)": 78.7, "PBE0-D3(BJ)": 95.5, "r²SCAN-D4": 119.5}, {"member": "IrF6 + CH3OH → Ir(CH3O)F5 + HF (IrF6 as a quartet) (Ir(CH3O)F5 as a quartet)", "note": "Its own record has doubts.", "ωB97M-V": 71.1, "PW6B95-D3(BJ)": 84.4, "PBE0-D3(BJ)": 101.7, "r²SCAN-D4": 125.8}, {"member": "IrF6 + CH3SH → Ir(CH3S)F5 + HF (IrF6 as a quartet)", "note": "Its own record has doubts.", "ωB97M-V": 3.1, "PW6B95-D3(BJ)": 4.6, "PBE0-D3(BJ)": 22.7, "r²SCAN-D4": 54.3}, {"member": "IrF6 + Ga(CH3)3 → Ir(CH3)F5 + Ga(CH3)2F (IrF6 as a quartet) (Ir(CH3)F5 as a quartet)", "note": "Its own record has doubts.", "ωB97M-V": -123.6, "PW6B95-D3(BJ)": -111.4, "PBE0-D3(BJ)": -86.0, "r²SCAN-D4": -74.4}, {"member": "IrF6 + H2O2 → Ir(OOH)F5 + HF (IrF6 as a quartet)", "note": "Its own record has doubts.", "ωB97M-V": -10.3, "PW6B95-D3(BJ)": 3.4, "PBE0-D3(BJ)": 16.3, "r²SCAN-D4": 47.7}, {"member": "IrF6 + HCOOH → Ir(HCOO)F5 + HF (IrF6 as a quartet) (Ir(HCOO)F5 as a quartet)", "note": "Its own record has doubts.", "ωB97M-V": 114.2, "PW6B95-D3(BJ)": 129.0, "PBE0-D3(BJ)": 145.8, "r²SCAN-D4": 173.4}, {"member": "IrF6 + HCl → IrClF5 + HF (IrF6 as a quartet) (IrClF5 as a quartet)", "note": "Its own record has doubts.", "ωB97M-V": 98.0, "PW6B95-D3(BJ)": 113.8, "PBE0-D3(BJ)": 129.6, "r²SCAN-D4": 164.2}, {"member": "IrF6 + HI → IrF5I + HF (IrF6 as a quartet) (IrF5I as a quartet)", "note": "Its own record has doubts.", "ωB97M-V": -2.2, "PW6B95-D3(BJ)": 3.4, "PBE0-D3(BJ)": 18.4, "r²SCAN-D4": 55.3}, {"member": "IrF6 + HN(CH3)2 → Ir(N(CH3)2)F5 + HF (IrF6 as a quartet)", "note": "Its own record has doubts.", "ωB97M-V": 2.2, "PW6B95-D3(BJ)": 15.7, "PBE0-D3(BJ)": 27.0, "r²SCAN-D4": 53.8}, {"member": "IrF6 + In(CH3)3 → Ir(CH3)F5 + In(CH3)2F (IrF6 as a quartet) (Ir(CH3)F5 as a quartet)", "note": "Its own record has doubts.", "ωB97M-V": -126.5, "PW6B95-D3(BJ)": -116.0, "PBE0-D3(BJ)": -90.1, "r²SCAN-D4": -82.0}, {"member": "IrF6 + N2H4 → Ir(NH2NH)F5 + HF (IrF6 as a quartet)", "note": "Its own record has doubts.", "ωB97M-V": -111.2, "PW6B95-D3(BJ)": -112.3, "PBE0-D3(BJ)": -95.1, "r²SCAN-D4": -72.8}, {"member": "IrF6 + SiCl4 → IrClF5 + SiCl3F (IrF6 as a quartet) (IrClF5 as a quartet)", "note": "Its own record has doubts.", "ωB97M-V": 102.5, "PW6B95-D3(BJ)": 87.5, "PBE0-D3(BJ)": 105.0, "r²SCAN-D4": 131.3}, {"member": "IrF6 + SiH2I2 → IrF5I + SiH2FI (IrF6 as a quartet) (IrF5I as a quartet)", "note": "Its own record has doubts.", "ωB97M-V": -76.8, "PW6B95-D3(BJ)": -51.3, "PBE0-D3(BJ)": -21.5, "r²SCAN-D4": 7.0}, {"member": "IrF6 + SiH3N(CH3)2 → Ir(N(CH3)2)F5 + SiH3F (IrF6 as a quartet)", "note": "Its own record has doubts.", "ωB97M-V": -68.2, "PW6B95-D3(BJ)": -56.1, "PBE0-D3(BJ)": -29.5, "r²SCAN-D4": -11.9}, {"member": "IrF6 + TiCl4 → IrClF5 + TiCl3F (IrF6 as a quartet) (IrClF5 as a quartet)", "note": "Its own record has doubts.", "ωB97M-V": 66.7, "PW6B95-D3(BJ)": 70.8, "PBE0-D3(BJ)": 98.4, "r²SCAN-D4": 129.1}, {"member": "IrF6 + Zn(C2H5)2 → Ir(C2H5)F5 + Zn(C2H5)F (IrF6 as a quartet) (Ir(C2H5)F5 as a quartet)", "note": "Its own record has doubts.", "ωB97M-V": -138.2, "PW6B95-D3(BJ)": -131.1, "PBE0-D3(BJ)": -103.4, "r²SCAN-D4": -89.2}], "agreement": {"margin": 4.0, "all methods": {"on_each_member's_sign": {"agree": 20, "disagree": 2, "too_close_to_tell": 3}, "on_each_pair's_order": {"agree": 279, "disagree": 6, "too_close_to_tell": 15}}, "PW6B95-D3(BJ) against ωB97M-V": {"on_each_member's_sign": {"agree": 21, "disagree": 0, "too_close_to_tell": 4}, "on_each_pair's_order": {"agree": 282, "disagree": 2, "too_close_to_tell": 16}, "mean_difference": 8.72, "mean_absolute_difference_as_percent_of_the_mean_size": 12.2, "mean_absolute_difference_in_changes_between_members_as_percent_of_their_mean_size": 6.9}, "PBE0-D3(BJ) against ωB97M-V": {"on_each_member's_sign": {"agree": 21, "disagree": 1, "too_close_to_tell": 3}, "on_each_pair's_order": {"agree": 285, "disagree": 4, "too_close_to_tell": 11}, "mean_difference": 29.5, "mean_absolute_difference_as_percent_of_the_mean_size": 35.4, "mean_absolute_difference_in_changes_between_members_as_percent_of_their_mean_size": 8.8}, "r²SCAN-D4 against ωB97M-V": {"on_each_member's_sign": {"agree": 20, "disagree": 2, "too_close_to_tell": 3}, "on_each_pair's_order": {"agree": 285, "disagree": 3, "too_close_to_tell": 12}, "mean_difference": 53.0, "mean_absolute_difference_as_percent_of_the_mean_size": 63.7, "mean_absolute_difference_in_changes_between_members_as_percent_of_their_mean_size": 9.1}}}]}